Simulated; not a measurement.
{"formula": "GdOs3O9", "space_group": "P2_1/m", "property": "magnetic ground state among collinear orders", "method": {"name": "r²SCAN", "program": "dft", "known_error": "On compounds whose moments are Gd's in our tests, it told rightly whether a magnet has a net moment or is an antiferromagnet in 74 of 88, and gave a net moment to 14 of the 68 antiferromagnets. Its competing phases and elements may have used any of our builds. Put on one zero, their energies agreed within 0.13 meV per atom in nine of ten, but about one magnetic run in fifty ended in another state."}, "notes": ["The moments are spins alone, and a site's is that within a sphere whose radius is about 0.4 of its atom's shortest bond. That holds only a third to three quarters of a 4d or 5d ion's spin.", "A label such as Os1 counts that element's sites, in the structure's order.", "The values with spin–orbit coupling rest on a further run, with no atom moved and the spins started along c. All the others leave it out.", "The ground state's two gaps alone don't show whether spin–orbit coupling has inverted the bands.", "With spin–orbit coupling a gap in r²SCAN is usually too narrow, unless the bands are inverted, so it needn't be nearer the real one than the gap without.", "The magnetic orders were compared without spin–orbit coupling, which is strong on Os, and can change which is lowest."], "caution": "Some of these results are doubtful; see the notes after them.", "structure": {"cell": {"a": 5.257, "b": 7.361, "c": 8.052, "beta": 94.27}, "sites": [["Gd", "2e", 0.0322, 0.25, 0.4285], ["Os", "2a", 0, 0, 0], ["Os", "4f", 0.466, 0.0044, 0.6931], ["O", "2e", 0.0917, 0.25, 0.9883], ["O", "2e", 0.3422, 0.25, 0.6633], ["O", "2e", 0.4208, 0.25, 0.3079], ["O", "4f", 0.1555, 0.5598, 0.79], ["O", "4f", 0.2592, 0.5404, 0.4704], ["O", "4f", 0.3105, 0.55, 0.1242]], "relaxed_in": "r²SCAN", "starting_structure": "a guess, made by putting other elements into another crystal's structure, and relaxing or resizing it with learned potentials"}, "values": {"magnetic_order": "antiferromagnetic", "kind_of_order_is_decided_in_this_method": false, "net_moment_μB_per_formula_unit": 0.0, "site_moments_μB": {"Gd": [6.87, -6.87], "Os1": [0.73, -0.73], "Os2": [0.97, -0.97], "O4": [0.09, -0.09], "O5": [0.08, -0.08], "O6": [0.16, -0.16]}, "with_spin_orbit": {"sizes_of_spin_moments_μB": {"Gd": 6.84, "Os": {"from": 0.68, "to": 0.91}, "O": {"from": 0.0, "to": 0.16}}}, "without_it_on_the_same_k_points": {"sizes_of_spin_moments_μB": {"Gd": 6.87, "Os": {"from": 0.73, "to": 0.97}, "O": {"from": 0.0, "to": 0.16}}}, "list_of_orders": [{"order": "the ground state's order (spins opposed in none of the Os2–Os2 pairs at 3.16 Å, all of the Os1–Os2 pairs at 3.60 Å, all of the Os2–Os2 pairs at 3.63 Å, all of the Os1–Os1 pairs at 3.68 Å, all of the Gd–Gd pairs at 3.88 Å and half of the Gd–Os2 pairs at 3.31 Å)", "energy_meV_per_magnetic_atom": -48}, {"order": "spins opposed in none of the Os2–Os2 pairs at 3.16 Å, all of the Os1–Os2 pairs at 3.60 Å, all of the Os2–Os2 pairs at 3.63 Å, all of the Os1–Os1 pairs at 3.68 Å, none of the Gd–Gd pairs at 3.88 Å and half of the Gd–Os2 pairs at 3.31 Å", "energy_meV_per_magnetic_atom": -47}, {"order": "spins opposed in all of the Os2–Os2 pairs at 3.16 Å, all of the Os1–Os2 pairs at 3.60 Å, none of the Os2–Os2 pairs at 3.63 Å, none of the Os1–Os1 pairs at 3.68 Å, all of the Gd–Gd pairs at 3.88 Å and all of the Gd–Os2 pairs at 3.31 Å", "energy_meV_per_magnetic_atom": -12.2}, {"order": "spins opposed in none of the Os2–Os2 pairs at 3.16 Å, all of the Os1–Os2 pairs at 3.60 Å, none of the Os2–Os2 pairs at 3.63 Å, none of the Os1–Os1 pairs at 3.68 Å, none of the Gd–Gd pairs at 3.88 Å and all of the Gd–Os2 pairs at 3.31 Å", "energy_meV_per_magnetic_atom": 0}]}, "ground_state": {"method": "r²SCAN", "program": "dft", "energy_above_hull_meV_per_atom": 0}, "notes_on_the_results": {"notes": ["By their coarse meshes of k-points, the list's energies can be several meV off.", "The magnetic order is undecided, since the lowest states are too close to rank with confidence. One of them has a net moment of 7.0 μB per formula unit, and the values are for another. Os spins are parallel out to 3.16 Å, and opposed in all of the Os1–Os2 pairs at 3.60 Å and in all of the Os2–Os2 pairs at 3.62 Å. Gd spins are opposed in all of the Gd–Gd pairs at 3.88 Å and in none at 5.26 Å. The pairs of Os spins that O bridges at over 140° are Os–O–Os at 3.60 to 3.75 Å (145 to 150°), all opposed.", "This is the lowest state found from 58 collinear starts. The list's distances and energies, per Gd or Os atom, are from rougher runs with fewer k-points, on the structure relaxed from parallel spins. With the two compared states relaxed and with the full k-points, this state lies 56 meV per Gd or Os atom below the state that parallel spins led to. Some spins of a parallel start turned over by themselves, so there is no relaxed parallel state to compare with. The list leaves out further states, from −7.5 up. In the list, the states at −12.2 and 0 are metals.", "Without a U, the gap in r²SCAN of a compound with moments on an open d shell can be several times too narrow."]}}